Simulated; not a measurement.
{"formula": "Mg2RhH5", "space_group": "P4/nmm", "property": "Bader charges", "method": {"name": "r²SCAN, with Bader's analysis of the density", "program": "our DFT code", "known_error": "In our tests on over 100 crystals, our DFT code's and VASP's mean charges of an element differed by 0.01 e in the median, and by about 0.3 e at most, in perchlorates, where our DFT code's match a calculation with all the electrons."}, "notes": ["Sites are numbered by element in the order of the structure's list, and are given only where an element's atoms differ by 0.05 e or more.", "A Bader charge is not an oxidation state: in a salt it's usually smaller, and in an alloy it also counts how the atoms share the space.", "Our own script averages the atoms' charges, and gives any maximum of the density on a bond between two like atoms of a non-metal or metalloid to those atoms."], "caution": "The crystal's structure or ground state is in some doubt; see the notes after the results.", "values": {"mean_charges_e": {"Mg": 1.68, "Rh": -0.94, "H": -0.48}, "charges_of_unlike_sites_e": {"H1": -0.54, "H2": -0.47}, "mean_basin_volumes_Å3": {"Mg": 5.8, "Rh": 22.6, "H": 7.4}}, "structure": {"origin_choice": 2, "cell": {"a": 4.571, "c": 6.825}, "sites": [["Mg", "2a", 0.75, 0.25, 0], ["Mg", "2b", 0.75, 0.25, 0.5], ["Rh", "2c", 0.25, 0.25, 0.2447], ["H", "2c", 0.25, 0.25, 0.9973], ["H", "8j", 0.0019, 0.0019, 0.7284]], "relaxed_in": "r²SCAN", "starting_structure": "a guess, made by putting other elements into another crystal's structure, and relaxing or resizing it with learned potentials"}, "ground_state": {"method": "r²SCAN", "program": "our DFT code", "energy_above_hull_meV_per_atom": 0, "magnetic_order": "none"}, "notes_on_the_results": {"notes": ["The remaining notes are on the crystal's structure and ground state.", "Learned potentials relaxed some other structures of this formula and put them higher, and DFT didn't calculate them, so one may still be lower.", "At its size, the gap in r²SCAN is typically 20 to 40% too narrow, by our tests, and can be under half the real one."]}, "run_times": {"this_property": ["Our DFT code, r²SCAN single point with Bader charges (16 atoms, 256 k-points): 10 s on 4 vCPUs (Intel Xeon)."]}}